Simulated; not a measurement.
{"property": "migration barrier, by several methods", "host": "Si", "host_structure": "diamond-cubic", "defect": "interstitial He", "charge": 0, "unpaired_electrons": 0, "definition": "The highest point of the lowest path that was found on which the guest can travel without end in at least one direction, counted from the defect's lowest form (a form is a relaxed local minimum), at a fixed charge and spin. As for diffusion in equilibrium, the path needn't pass through that form, though a guest that starts there has to get out of it first. The guest may take a host atom's site while that atom stays beside it (within 3.3 Å for the lowest form, unless the path has a lower one, and about 4.7 Å on the way, or 0.3 Å more in the larger cell). It leaves out the energy to form the defect, and any trapping at others. That path is r²SCAN's, for travel in all three dimensions. Only this charge was tried. It needn't be the stable one at a given Fermi level.", "in_every_method": "The structures are r²SCAN's, in fixed supercells on the host's r²SCAN lattice, and the other methods' values are at those. A method shares the doubts of those that it builds on. There is no zero-point, thermal or spin–orbit term, and the two functionals have no added dispersion term. The values are for supercells with no spin polarisation, and a state with opposite moments on two parts of the defect can be lower.", "check_against_measurements": "The measured barriers were of guests and vacancies, mostly in silicon, all under 2.1 eV, and none of a halogen. RPA+ and CCSD(T) came no nearer than r²SCAN. The search can miss a lower form or path, which no later method would mend, and a measured barrier can include trapping or be along a harder direction.", "methods": [{"method": "r²SCAN", "program": "dft", "how": "Plane-wave PAW DFT, on the host's r²SCAN lattice, with the supercell fixed and all atoms free. Forms were relaxed from many starts and joined by climbing-image elastic bands, in r²SCAN at 420 eV, in 64 sites with 2×2×2 k-points. The search then went on from its low forms and hops in 216 sites with one mean-value k-point. In all it took 27 relaxations and 9 bands in r²SCAN. r²SCAN's barrier is from single points on the deciding structures, at 520 eV with 2×2×2 k-points. Those runs were made earlier, and aren't among the times below.", "known_error": "It missed 20 measured barriers in covalent semiconductors by 0.11 eV on average (at worst 0.75 too low).", "barrier_eV": 0.75}, {"method": "HSE06", "program": "dft", "how": "r²SCAN's value, plus the change from r²SCAN to HSE06 in self-consistent single points, in 64 sites at 520 eV with 2×2×2 k-points.", "known_error": "It missed 20 measured barriers in covalent semiconductors by 0.14 eV on average (at worst 0.76 too low).", "barrier_eV": 0.73}, {"method": "RPA+ on r²SCAN's orbitals", "program": "dft", "how": "r²SCAN's value, plus the change from r²SCAN to exact exchange with random-phase correlation and a local short-range correction, evaluated once on r²SCAN's orbitals. That is for the whole cell of 64 sites at 500 eV, without the cores' correlation, at the one k-point (½, ½, 0).", "known_error": "It missed 19 measured barriers in covalent semiconductors by 0.11 eV on average (at worst 0.78 too low). Another k-point moved its change by up to 0.24 eV in a test with a small gap, and by 0.03 or less in four others.", "barrier_eV": 0.76, "each_run_with_its_scf": ["6.1 minutes on 32 vCPUs, with 13 GiB", "6.5 minutes on 32 vCPUs, with 13 GiB"]}, {"method": "RPA+ on HSE06's orbitals", "program": "dft", "how": "HSE06's value, plus the change from HSE06 to exact exchange with random-phase correlation and a local short-range correction, evaluated once on HSE06's orbitals. That is for the whole cell of 64 sites at 500 eV, without the cores' correlation, at the one k-point (½, ½, 0).", "known_error": "It missed 20 measured barriers in covalent semiconductors by 0.11 eV on average (at worst 0.77 too low). Other k-points moved its change by up to 0.05 eV in five hops in Si and Ge.", "barrier_eV": 0.76, "each_run_with_its_scf": ["7.6 minutes on 32 vCPUs, with 17 GiB", "5.9 minutes on 32 vCPUs, with 17 GiB"]}, {"method": "CCSD(T) embedded in RPA+", "program": "dft", "how": "The value in RPA+ on HSE06's orbitals, plus the change when coupled cluster with singles, doubles and perturbative triples replaces it for 58 electrons on and around 1 He and 10 Si, in the same cell and at the same k-point. It keeps about 8 to 11 virtual natural orbitals for each occupied one, with an MP2 correction for more. The rest of the crystal stays in RPA+.", "known_error": "It missed 20 measured barriers in covalent semiconductors by 0.11 eV on average (at worst 0.73 too low). A larger region or more virtual orbitals moved it by up to 0.03 eV in five simple closed-shell hops.", "barrier_eV": 0.76, "each_run_with_its_scf_and_rpa": ["25.6 minutes on 32 vCPUs, with 38 GiB", "27.4 minutes on 32 vCPUs, with 39 GiB"]}], "warnings_in_those_runs": {"correlation_precision": "With these settings, the correlated method runs partly below double precision."}, "structures": {"about": "r²SCAN's places in the smaller cell, in Å, of the atoms near the change, at the minimum and then at the saddle, where like atoms are paired by nearness. The saddle needn't lie beside the minimum, so the arrows needn't show a single hop, and an atom's periodic image may be nearer to the guest than the place that is shown. A star marks CCSD(T)'s region.", "unit_cell_ang": [[5.444, 0.0, 0.0], [0.0, 5.444, 0.0], [0.0, 0.0, 5.444]], "supercell_ang": [[0.0, -10.888, 0.0], [-10.888, 0.0, 0.0], [0.0, 0.0, -10.888]], "atoms": ["He* 0.00 0.00 0.00 → 0.68 -0.68 -0.68", "Si* 2.73 0.00 0.00 → 2.77 0.04 0.04", "Si* 1.39 -1.39 1.39 → 1.40 -1.40 1.41", "Si* 0.00 -2.73 0.00 → -0.05 -2.77 0.04", "Si* -1.39 -1.39 -1.39 → -1.41 -1.40 -1.40", "Si* 1.39 1.39 -1.39 → 1.40 1.41 -1.40", "Si* 0.00 0.00 -2.73 → -0.05 0.04 -2.77", "Si* -1.39 1.39 1.39 → -1.34 1.34 1.34", "Si* 0.00 2.73 0.00 → 0.01 2.72 -0.02", "Si* 0.00 0.00 2.73 → 0.01 -0.02 2.72", "Si* -2.74 0.00 0.00 → -2.72 -0.02 -0.02"]}, "run_times": ["r²SCAN single point, in the DFT code, 2 runs (65 atoms): 16 s each on 16 vCPUs (AMD EPYC).", "HSE06 single point, in the DFT code, 2 runs (65 atoms): 89 to 126 s each on 16 vCPUs (AMD EPYC).", "RPA+ single point on r²SCAN's orbitals, in the DFT code, 2 runs (65 atoms): 371 to 393 s each on 32 vCPUs (AMD EPYC).", "RPA+ single point on HSE06's orbitals, in the DFT code, 2 runs (65 atoms): 356 to 456 s each on 32 vCPUs (AMD EPYC).", "CCSD(T) within RPA+ single point on HSE06's orbitals, in the DFT code, 2 runs (65 atoms): 1,537 to 1,643 s each on 32 vCPUs (AMD EPYC)."]}